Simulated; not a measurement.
{"material": "amorphous Si₅₉Y₄₁ oxide", "family": "silicate, aluminate and oxynitride glasses", "design": {"Al": 0, "Mg": 0, "Sr": 0, "La": 0, "Y": 41, "Sc": 0, "Ta": 0, "Ti": 0, "nitrogen": 0}, "nominal_atomic_percent": {"Si": 21.11, "Y": 14.67, "O": 64.22}, "method": "One small cell of this glass, which a learned potential quenched from the melt. r²SCAN in the DFT code relaxed the atoms without spin, in a cell whose volume the potential had set, and HSE06 was run on the result. A gap lies between a cell's highest filled and lowest empty levels at Γ, so tail and defect states count. The formation energy is from the elements' crystals and O₂ and N₂ molecules, with no correction. The quench is many orders of magnitude faster than any real melt's, and the glass has no hydrogen or pores, so a deposited film may be denser or lighter. This composition may crystallise or unmix when it is really melted.", "check_against_measurements": "None of these values has been checked against measurements.", "atoms_in_the_cell": {"O": 52, "Si": 17, "Y": 12}, "shows_crystalline_order": false, "formation_energy_ev_per_atom": -3.293, "r2scan_gap_ev": 4.951, "hse06_gap_ev": 6.038, "relaxation": {"converged": true, "steps": 5, "energy_change_ev": -0.092, "largest_force_left_ev_per_angstrom": 0.038}, "structure_from_the_learned_potential": {"cubic_cell_side_angstrom": 10.396, "positions_angstrom": {"O": [[9.647, 9.077, 5.652], [2.459, 9.772, 3.904], [4.11, 0.764, 8.737], [0.711, 5.426, 3.598], [9.535, 1.112, 1.16], [0.035, 0.654, 4.123], [5.217, 9.57, 3.618], [8.217, 2.528, 6.897], [2.208, 7.142, 6.192], [0.225, 2.837, 7.932], [7.06, 5.687, 7.393], [6.951, 10.202, 9.026], [1.861, 4.737, 7.486], [6.325, 8.056, 5.448], [7.75, 10.098, 4.396], [5.485, 5.759, 1.027], [5.608, 10.022, 0.711], [5.76, 5.105, 3.457], [6.117, 3.51, 5.601], [7.238, 7.817, 3.038], [3.95, 7.061, 2.978], [9.115, 6.545, 1.717], [1.204, 1.067, 9.763], [9.541, 8.955, 2.865], [8.608, 7.701, 8.088], [10.367, 4.09, 5.683], [1.951, 3.462, 0.54], [9.409, 0.346, 7.676], [5.774, 7.908, 9.432], [8.563, 2.229, 9.429], [9.779, 5.427, 7.999], [6.031, 3.169, 8.303], [4.039, 9.687, 6.647], [2.928, 8.844, 0.283], [1.292, 6.717, 0.251], [0.306, 9.226, 0.438], [7.222, 2.679, 1.138], [1.57, 0.6, 1.942], [7.897, 8.678, 0.674], [7.739, 5.601, 9.808], [3.881, 6.392, 8.086], [3.505, 2.098, 6.643], [8.469, 4.669, 3.825], [3.601, 4.418, 2.32], [1.553, 8.342, 8.594], [4.138, 1.876, 1.458], [2.41, 2.048, 3.986], [4.273, 3.596, 10.038], [9.277, 6.416, 5.452], [9.468, 3.815, 1.042], [3.83, 5.199, 5.694], [5.985, 1.089, 6.712]], "Si": [[8.54, 8.003, 1.997], [3.476, 3.317, 1.07], [8.767, 2.438, 0.635], [1.452, 8.237, 10.232], [6.607, 8.926, 4.078], [6.601, 9.099, 10.188], [2.962, 5.851, 6.861], [9.85, 5.182, 4.543], [9.24, 1.874, 8.0], [4.382, 0.821, 7.101], [8.283, 6.123, 8.384], [0.284, 4.31, 7.223], [6.591, 2.675, 6.878], [9.402, 9.798, 4.248], [0.542, 0.429, 0.665], [4.664, 5.745, 2.428], [1.588, 0.738, 3.606]], "Y": [[4.024, 3.34, 4.683], [7.731, 9.542, 7.077], [2.428, 2.483, 8.826], [0.166, 7.688, 6.956], [0.704, 5.166, 1.498], [3.694, 8.271, 4.824], [3.806, 10.075, 1.92], [3.826, 8.63, 8.65], [7.569, 4.949, 1.733], [6.984, 5.703, 5.209], [5.849, 1.69, 10.058], [5.561, 5.375, 9.204]]}}, "structure_relaxed_by_dft": {"cubic_cell_side_angstrom": 10.396, "positions_angstrom": {"O": [[9.68, 9.113, 5.654], [2.422, 9.776, 3.912], [4.091, 0.781, 8.713], [0.722, 5.49, 3.605], [9.531, 1.114, 1.119], [0.006, 0.677, 4.102], [5.195, 9.566, 3.63], [8.213, 2.558, 6.889], [2.201, 7.116, 6.199], [0.234, 2.829, 7.902], [7.076, 5.682, 7.408], [6.949, 10.188, 9.032], [1.875, 4.722, 7.526], [6.29, 8.032, 5.437], [7.736, 10.065, 4.424], [5.51, 5.753, 1.033], [5.586, 10.002, 0.694], [5.758, 5.076, 3.46], [6.097, 3.5, 5.612], [7.227, 7.811, 3.037], [3.971, 7.043, 2.995], [9.129, 6.546, 1.736], [1.221, 1.029, 9.74], [9.528, 8.946, 2.876], [8.63, 7.699, 8.098], [0.012, 4.143, 5.678], [1.941, 3.425, 0.544], [9.389, 0.366, 7.688], [5.767, 7.888, 9.431], [8.582, 2.281, 9.416], [9.799, 5.432, 8.002], [6.044, 3.163, 8.32], [4.052, 9.678, 6.638], [2.917, 8.874, 0.289], [1.344, 6.726, 0.295], [0.289, 9.22, 0.427], [7.225, 2.669, 1.123], [1.564, 0.598, 1.926], [7.875, 8.649, 0.67], [7.761, 5.603, 9.821], [3.892, 6.384, 8.084], [3.54, 2.092, 6.584], [8.488, 4.702, 3.836], [3.589, 4.429, 2.287], [1.553, 8.322, 8.611], [4.136, 1.879, 1.43], [2.4, 2.052, 3.946], [4.264, 3.602, 10.036], [9.276, 6.44, 5.471], [9.474, 3.813, 1.077], [3.819, 5.175, 5.709], [6.006, 1.072, 6.732]], "Si": [[8.531, 7.995, 1.999], [3.464, 3.319, 1.055], [8.766, 2.452, 0.627], [1.451, 8.237, 10.246], [6.586, 8.905, 4.08], [6.588, 9.082, 10.182], [2.962, 5.839, 6.875], [9.865, 5.236, 4.544], [9.229, 1.897, 7.989], [4.387, 0.814, 7.084], [8.296, 6.12, 8.395], [0.298, 4.318, 7.222], [6.588, 2.672, 6.888], [9.388, 9.806, 4.242], [0.534, 0.42, 0.648], [4.682, 5.732, 2.426], [1.559, 0.748, 3.592]], "Y": [[4.028, 3.343, 4.669], [7.731, 9.544, 7.086], [2.413, 2.474, 8.829], [0.168, 7.704, 6.944], [0.725, 5.167, 1.522], [3.666, 8.265, 4.808], [3.804, 10.086, 1.914], [3.808, 8.634, 8.659], [7.588, 4.938, 1.754], [7.0, 5.7, 5.216], [5.809, 1.692, 10.073], [5.583, 5.37, 9.206]]}}, "run_times": ["a learned potential's quench at 7 K/ps in LAMMPS, 4 melts to a run, 4 runs (397 to 402 atoms): 2,798 to 2,908 s each on 4 vCPUs (Intel Xeon).", "a learned potential's quench of 6 small cells in LAMMPS (81 atoms): 306 s on 4 vCPUs (AMD EPYC).", "r²SCAN relaxation, 6 runs (81 atoms): 14 to 54 s each on 16 vCPUs (AMD EPYC, Intel Xeon).", "r²SCAN single point, 6 runs (81 atoms): 6 to 13 s each on 16 vCPUs (AMD EPYC, Intel Xeon).", "HSE06 single point, 6 runs (81 atoms): 14 to 21 s each on 16 vCPUs (AMD EPYC, Intel Xeon)."]}